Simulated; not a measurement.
{"material": "P-3m1 CaZn₂As₂(0001) on I4₁/amd YPO₄(100)", "family": "junctions of semiconductors and insulators", "design": {"substrate": "YPO4", "film": "CaZn2As2", "fit": 1}, "method": "One abrupt interface between two stoichiometric slabs in vacuum, at 0 K, with the film strained to the substrate. Indices are on the axes of each space group's standard setting. Each crystal was relaxed beforehand in r²SCAN+rVV10 in VASP. The learned potential PET-MAD ranked its faces and endings, and with D3 chose the arrangement, and but for magnetic metals and some other magnets set the film's thinning and inner displacements and each slab's far face, which DFT holds as they are. r²SCAN+rVV10 in our DFT code (PAW, 480 eV, dipole correction) relaxed up to 6 Å on each side of the interface, and the same atoms of each slab alone, for up to three pairs of endings. The values are those of the pair with the highest work of separation less the cost of its two cuts, which is the potential's less what the bare slabs gain in DFT. Band edges are those of the unstrained bulk crystals in HSE06, plus any spin–orbit shift from r²SCAN in VASP, lined up by the atoms' potentials in each slab's middle, and followed to the interface along any field there.", "check_against_measurements": {"summary": "The valence offsets were compared with published measurements on 103 pairs, whatever face was measured, and the conduction offsets on 40, many of them derived from measured gaps. They were 0.91 and 0.93 eV off (root mean square). Half of the valence offsets were within 0.38 eV, but 19 missed by over 1 eV, and the worst by 3.9 eV. Sorted afterwards, those with a face that is said to be made neutral by a partly filled plane, or with a warning of a field, did no better than predicting no change, and those with a gap of over 6 eV were about 1.2 eV off. The work and the dipole are unchecked. About a fifth of the library was added after this comparison: most of its magnets, ordered alloys and semimetals, every crystal of over 24 atoms, and those with Pr, Nd or a noble gas.", "properties": {"valence offset": {"bar": "missed, with a mean error in a change of 0.92 eV, against a bar of 0.35 and 1.76 for predicting no change", "least_change_taken_as_resolved": "0.95 eV"}, "conduction offset": {"bar": "missed, with a mean error in a change of 0.70 eV, against a bar of 0.35 and 1.42 for predicting no change", "least_change_taken_as_resolved": "0.95 eV"}}}, "warnings": ["Nothing tests how far the two crystals would react in time, or whether this interface could be grown. Other faces, endings or oxygen contents can give very different values."], "substrate": {"formula": "YPO4", "space_group": "I4_1/amd", "lattice_lengths_A": [6.861, 6.861, 6.022], "face": "(100)", "cells_in_the_ending": 1, "outer_planes_before_relaxing": "O₂, Y₂P₂O₄ at 1.2 Å, O₂ at 2.4 Å", "on_the_relaxed_bare_face": "each element's outermost atom lies at a depth of 0.0 Å for O, 1.1 Å for P and 1.2 Å for Y", "hse06_gap_eV": 7.87, "r2scan_rvv10_gap_without_spin_orbit_coupling_eV": 6.61, "spin_orbit_coupling_included": true, "bare_ionisation_energy_eV": 8.81, "bare_electron_affinity_eV": 0.94}, "film": {"formula": "CaZn2As2", "space_group": "P-3m1", "lattice_lengths_A": [4.134, 4.134, 6.963], "face": "(0001)", "cells_in_the_ending": 1, "outer_planes_before_relaxing": "Zn, As at 0.8 Å, Ca at 2.6 Å", "on_the_relaxed_bare_face": "each element's outermost atom lies at a depth of 0.0 Å for Zn, 0.4 Å for As and 2.4 Å for Ca", "note": "The lattice lengths are the unstrained crystal's, and the bare levels the strained film's.", "hse06_gap_eV": 1.21, "r2scan_rvv10_gap_without_spin_orbit_coupling_eV": 0.89, "spin_orbit_coupling_included": true, "bare_ionisation_energy_eV": 4.37, "bare_electron_affinity_eV": 3.15}, "fit": "6 cells of CaZn₂As₂(0001) on 2 of YPO₄(100), with [1-100] along [010], in 82.6 Å² and 264 atoms; the film is strained by −2.9% and −4.2% in the plane and +2.2% along its normal", "values": {"valence_offset_eV": 4.65, "conduction_offset_eV": -2.01, "work_of_separation_J_per_m2": 0.63, "shortest_distance_across_A": 2.11, "interface_dipole_eV": 0.21, "alignment": "straddling (type I), with the lower conduction edge in CaZn₂As₂ and the higher valence edge in CaZn₂As₂"}, "standard_errors": {}, "definitions": {"valence_offset_eV": "The film's valence edge less the substrate's.", "conduction_offset_eV": "The film's conduction edge less the substrate's.", "work_of_separation_J_per_m2": "The energy to part the interface into two relaxed slabs, with the film still strained.", "shortest_distance_across_A": "The shortest distance between an atom of the substrate and one of the film.", "interface_dipole_eV": "How far joining raises the film's levels against the substrate's, from where a common vacuum level puts them."}, "search": ["the learned potential PET-MAD, with D3's dispersion, relaxed 32 placings, and has a work of separation of 0.76 J/m² for this one", "YPO₄ ends, before relaxing and in one cell of its face, in O₂, Y₂P₂O₄ at 1.2 Å, O₂ at 2.4 Å", "CaZn₂As₂ ends, before relaxing and in one cell of its face, in Zn, As at 0.8 Å, Ca at 2.6 Å"], "other_endings": [], "bonding": "shortest distance across 2.11 Å (Zn–O, the film's atom first); contacts within 1.17 times their covalent radii and 0.7 Å of both atoms' shortest: Zn–O 4.8 per nm² at 2.11–2.14 Å, Zn–Y 2.4 per nm² at 3.47–3.48 Å, As–Y 2.4 per nm² at 3.55–3.56 Å", "structure": {"cell_A": [[0.0, 6.861, 0.0], [-12.044, 0.0, 0.0], [0.0, 0.0, 61.44]], "symbols": "O O Y Y P P O O O O O O O O Y Y P P O O O O O O O O Y Y P P O O O O O O O O Y Y P P O O O O O O O O Y Y P P O O O O O O O O Y Y P P O O O O O O O O Y Y P P O O O O O O O O Y Y P P O O O O O O O O Y Y P P O O O O O O O O Y Y P P O O O O O O O O Y Y P P O O O O O O O O Y Y P P O O O O O O Zn As Ca As Zn Zn As Ca As Zn Zn As Ca As Zn Zn As Ca As Zn Zn As Ca As Zn Zn As Ca As Zn Zn As Ca As Zn Zn As Ca As Zn Zn As Ca As Zn Zn As Ca As Zn Zn As Ca As Zn Zn As Ca As Zn Zn As Ca As Zn Zn As Ca As Zn Zn As Ca As Zn Zn As Ca As Zn Zn As Ca As Zn Zn As Ca As Zn Zn As Ca As Zn Zn As Ca As Zn Zn As Ca As Zn Zn As Ca As Zn Zn As Ca As Zn Zn As Ca As Zn", "substrate_atoms": 144, "positions_from_the_learned_potential_A": [[-0.99, 3.43, 6.83], [-0.52, 6.86, 6.83], [-4.61, 6.86, 8.07], [-2.92, 3.43, 8.07], [-6.0, 3.43, 7.95], [-1.52, 6.86, 7.95], [-5.0, 2.24, 7.94], [-2.53, 1.19, 7.94], [-5.0, 4.62, 7.94], [-2.53, 5.67, 7.94], [-0.63, 6.86, 9.24], [-0.87, 3.43, 9.24], [-3.99, 6.86, 10.26], [-3.54, 3.43, 10.26], [-1.49, 3.43, 11.45], [-6.04, 0.0, 11.45], [-3.02, 6.86, 11.46], [-4.51, 3.43, 11.46], [-2.06, 5.66, 11.46], [-5.46, 4.64, 11.46], [-2.07, 1.21, 11.46], [-5.46, 2.23, 11.46], [-3.56, 3.43, 12.67], [-3.97, 0.0, 12.67], [-0.96, 3.43, 13.69], [-0.55, 0.0, 13.69], [-4.52, 6.86, 14.89], [-3.01, 3.43, 14.89], [-6.02, 3.43, 14.89], [-1.51, 0.0, 14.89], [-5.07, 2.23, 14.89], [-2.46, 1.2, 14.89], [-5.07, 4.63, 14.89], [-2.46, 5.66, 14.89], [-0.55, 0.0, 16.1], [-0.96, 3.43, 16.1], [-3.97, 0.0, 17.12], [-3.56, 3.43, 17.12], [-1.51, 3.43, 18.32], [-6.02, 0.0, 18.32], [-3.01, 0.0, 18.32], [-4.52, 3.43, 18.32], [-2.05, 5.66, 18.32], [-5.47, 4.63, 18.32], [-2.05, 1.2, 18.32], [-5.47, 2.23, 18.32], [-3.56, 3.43, 19.53], [-3.97, 0.0, 19.53], [-0.96, 3.43, 20.55], [-0.55, 0.0, 20.55], [-4.5, 6.86, 21.72], [-3.02, 3.43, 21.72], [-6.03, 3.43, 21.76], [-1.5, 6.86, 21.76], [-5.07, 2.22, 21.76], [-2.45, 1.2, 21.78], [-5.08, 4.63, 21.78], [-2.45, 5.65, 21.76], [-0.54, 6.85, 22.98], [-0.98, 3.45, 22.95], [-3.93, 6.81, 23.97], [-3.6, 3.38, 23.98], [-1.55, 3.4, 25.13], [-5.97, 6.83, 25.13], [-2.99, 6.84, 25.2], [-4.53, 3.41, 25.2], [-2.0, 5.66, 25.27], [-5.5, 4.61, 25.18], [-2.03, 1.18, 25.18], [-5.52, 2.23, 25.26], [-3.53, 3.43, 26.36], [-3.99, 0.0, 26.36], [-7.01, 3.43, 6.83], [-6.54, 6.86, 6.83], [-10.63, 6.86, 8.07], [-8.94, 3.43, 8.07], [-12.03, 3.43, 7.95], [-7.55, 6.86, 7.95], [-11.02, 2.24, 7.94], [-8.55, 1.19, 7.94], [-11.02, 4.62, 7.94], [-8.55, 5.67, 7.94], [-6.65, 6.86, 9.24], [-6.9, 3.43, 9.24], [-10.01, 6.86, 10.26], [-9.56, 3.43, 10.26], [-7.51, 3.43, 11.45], [-0.02, 0.0, 11.45], [-9.04, 6.86, 11.46], [-10.53, 3.43, 11.46], [-8.09, 5.66, 11.46], [-11.49, 4.64, 11.46], [-8.09, 1.21, 11.46], [-11.48, 2.23, 11.46], [-9.58, 3.43, 12.67], [-9.99, 0.0, 12.67], [-6.98, 3.43, 13.69], [-6.57, 0.0, 13.69], [-10.54, 6.86, 14.89], [-9.03, 3.43, 14.89], [-12.04, 3.43, 14.89], [-7.53, 0.0, 14.89], [-11.09, 2.23, 14.89], [-8.48, 1.2, 14.89], [-11.09, 4.63, 14.89], [-8.48, 5.66, 14.89], [-6.57, 0.0, 16.1], [-6.98, 3.43, 16.1], [-9.99, 0.0, 17.12], [-9.58, 3.43, 17.12], [-7.53, 3.43, 18.32], [-12.04, 0.0, 18.32], [-9.03, 0.0, 18.32], [-10.54, 3.43, 18.32], [-8.08, 5.66, 18.32], [-11.49, 4.63, 18.32], [-8.08, 1.2, 18.32], [-11.49, 2.23, 18.32], [-9.58, 3.43, 19.53], [-9.99, 0.0, 19.53], [-6.98, 3.43, 20.55], [-6.57, 0.0, 20.55], [-10.54, 0.01, 21.73], [-9.03, 3.44, 21.73], [-0.01, 3.44, 21.75], [-7.52, 0.01, 21.76], [-11.09, 2.23, 21.78], [-8.48, 1.21, 21.77], [-11.09, 4.64, 21.76], [-8.48, 5.67, 21.78], [-6.54, 0.02, 22.95], [-6.99, 3.42, 22.97], [-9.98, 0.05, 23.98], [-9.59, 3.49, 23.98], [-7.57, 3.46, 25.19], [-12.0, 0.03, 25.19], [-8.99, 0.02, 25.15], [-10.58, 3.45, 25.15], [-8.03, 5.67, 25.09], [-11.57, 4.64, 25.18], [-8.01, 1.21, 25.18], [-11.54, 2.24, 25.08], [-9.68, 3.41, 26.38], [-9.89, 6.84, 26.38], [-6.77, 5.37, 54.61], [-4.76, 6.51, 54.17], [-4.76, 4.22, 52.2], [-6.77, 5.36, 50.36], [-4.76, 6.49, 49.54], [-6.77, 5.36, 47.76], [-4.76, 6.5, 46.94], [-4.76, 4.21, 45.09], [-6.77, 5.35, 43.25], [-4.76, 6.49, 42.42], [-6.77, 5.36, 40.64], [-4.76, 6.5, 39.82], [-4.76, 4.21, 37.98], [-6.77, 5.35, 36.13], [-4.76, 6.49, 35.31], [-6.77, 5.36, 33.53], [-4.76, 6.5, 32.73], [-4.78, 4.23, 30.87], [-6.8, 5.39, 28.38], [-4.62, 6.51, 28.31], [-10.78, 5.37, 54.61], [-8.78, 6.51, 54.17], [-8.78, 4.22, 52.2], [-10.78, 5.36, 50.36], [-8.78, 6.49, 49.54], [-10.78, 5.36, 47.76], [-8.78, 6.5, 46.94], [-8.78, 4.21, 45.09], [-10.78, 5.35, 43.25], [-8.78, 6.49, 42.42], [-10.78, 5.36, 40.64], [-8.78, 6.5, 39.82], [-8.78, 4.21, 37.98], [-10.78, 5.35, 36.13], [-8.78, 6.49, 35.31], [-10.78, 5.36, 33.53], [-8.78, 6.5, 32.72], [-8.78, 4.24, 30.83], [-10.84, 5.33, 29.16], [-8.97, 6.53, 28.24], [-8.78, 1.94, 54.61], [-6.77, 3.08, 54.17], [-6.77, 0.79, 52.2], [-8.78, 1.93, 50.36], [-6.77, 3.06, 49.54], [-8.78, 1.93, 47.76], [-6.77, 3.07, 46.94], [-6.77, 0.78, 45.09], [-8.78, 1.92, 43.25], [-6.77, 3.06, 42.42], [-8.78, 1.93, 40.64], [-6.77, 3.07, 39.82], [-6.77, 0.78, 37.98], [-8.78, 1.92, 36.13], [-6.77, 3.06, 35.31], [-8.78, 1.93, 33.53], [-6.77, 3.06, 32.71], [-6.77, 0.7, 30.85], [-8.73, 1.9, 29.16], [-6.73, 3.03, 28.56], [-2.75, 5.37, 54.61], [-0.75, 6.51, 54.17], [-0.75, 4.22, 52.2], [-2.75, 5.36, 50.36], [-0.75, 6.49, 49.54], [-2.75, 5.36, 47.76], [-0.75, 6.5, 46.94], [-0.75, 4.21, 45.09], [-2.75, 5.35, 43.25], [-0.75, 6.49, 42.42], [-2.75, 5.36, 40.64], [-0.75, 6.5, 39.82], [-0.75, 4.21, 37.98], [-2.75, 5.35, 36.13], [-0.75, 6.49, 35.31], [-2.75, 5.36, 33.53], [-0.74, 6.49, 32.71], [-0.75, 4.13, 30.85], [-2.75, 5.32, 29.21], [-0.78, 6.46, 28.56], [-0.75, 1.94, 54.61], [-10.78, 3.08, 54.17], [-10.78, 0.79, 52.2], [-0.75, 1.93, 50.36], [-10.78, 3.06, 49.54], [-0.75, 1.93, 47.76], [-10.78, 3.07, 46.94], [-10.78, 0.78, 45.09], [-0.75, 1.92, 43.25], [-10.78, 3.06, 42.42], [-0.75, 1.93, 40.64], [-10.78, 3.07, 39.82], [-10.78, 0.78, 37.98], [-0.75, 1.92, 36.13], [-10.78, 3.06, 35.31], [-0.75, 1.93, 33.53], [-10.78, 3.07, 32.72], [-10.78, 0.81, 30.83], [-0.72, 1.96, 28.37], [-10.59, 3.1, 28.24], [-4.76, 1.94, 54.61], [-2.76, 3.08, 54.17], [-2.76, 0.79, 52.2], [-4.76, 1.93, 50.36], [-2.75, 3.06, 49.54], [-4.76, 1.93, 47.76], [-2.75, 3.07, 46.94], [-2.75, 0.78, 45.09], [-4.76, 1.92, 43.25], [-2.75, 3.06, 42.42], [-4.76, 1.93, 40.64], [-2.75, 3.07, 39.82], [-2.75, 0.78, 37.98], [-4.76, 1.92, 36.13], [-2.75, 3.06, 35.31], [-4.76, 1.93, 33.53], [-2.76, 3.07, 32.73], [-2.74, 0.8, 30.87], [-4.77, 1.89, 29.21], [-2.9, 3.08, 28.3]], "relaxed_positions_A": [[-0.99, 3.43, 6.83], [-0.52, 6.86, 6.83], [-4.61, 6.86, 8.07], [-2.92, 3.43, 8.07], [-6.0, 3.43, 7.95], [-1.52, 6.86, 7.95], [-5.0, 2.24, 7.94], [-2.53, 1.19, 7.94], [-5.0, 4.62, 7.94], [-2.53, 5.67, 7.94], [-0.63, 6.86, 9.24], [-0.87, 3.43, 9.24], [-3.99, 6.86, 10.26], [-3.54, 3.43, 10.26], [-1.49, 3.43, 11.45], [-6.04, 0.0, 11.45], [-3.02, 6.86, 11.46], [-4.51, 3.43, 11.46], [-2.06, 5.66, 11.46], [-5.46, 4.64, 11.46], [-2.07, 1.21, 11.46], [-5.46, 2.23, 11.46], [-3.56, 3.43, 12.67], [-3.97, 0.0, 12.67], [-0.96, 3.43, 13.69], [-0.55, 0.0, 13.69], [-4.52, 6.86, 14.89], [-3.01, 3.43, 14.89], [-6.02, 3.43, 14.89], [-1.51, 0.0, 14.89], [-5.07, 2.23, 14.89], [-2.46, 1.2, 14.89], [-5.07, 4.63, 14.89], [-2.46, 5.66, 14.89], [-0.55, 0.0, 16.1], [-0.96, 3.43, 16.1], [-3.97, 0.0, 17.12], [-3.56, 3.43, 17.12], [-1.51, 3.43, 18.32], [-6.02, 0.0, 18.32], [-3.01, 0.0, 18.32], [-4.52, 3.43, 18.32], [-2.05, 5.66, 18.32], [-5.47, 4.63, 18.32], [-2.05, 1.2, 18.32], [-5.47, 2.23, 18.32], [-3.56, 3.43, 19.53], [-3.97, 0.0, 19.53], [-0.96, 3.43, 20.55], [-0.55, 0.0, 20.55], [-4.51, 6.86, 21.75], [-3.02, 3.43, 21.75], [-6.03, 3.43, 21.77], [-1.5, 6.86, 21.77], [-5.07, 2.22, 21.76], [-2.46, 1.2, 21.77], [-5.07, 4.63, 21.77], [-2.46, 5.65, 21.76], [-0.53, 6.85, 22.97], [-0.98, 3.45, 22.96], [-3.93, 6.81, 23.97], [-3.6, 3.38, 23.97], [-1.55, 3.41, 25.18], [-5.97, 6.84, 25.18], [-2.99, 6.85, 25.2], [-4.53, 3.42, 25.21], [-2.0, 5.67, 25.27], [-5.5, 4.62, 25.16], [-2.03, 1.19, 25.16], [-5.53, 2.23, 25.27], [-3.54, 3.45, 26.36], [-3.99, 0.02, 26.36], [-7.01, 3.43, 6.83], [-6.54, 6.86, 6.83], [-10.63, 6.86, 8.07], [-8.94, 3.43, 8.07], [-12.03, 3.43, 7.95], [-7.55, 6.86, 7.95], [-11.02, 2.24, 7.94], [-8.55, 1.19, 7.94], [-11.02, 4.62, 7.94], [-8.55, 5.67, 7.94], [-6.65, 6.86, 9.24], [-6.9, 3.43, 9.24], [-10.01, 6.86, 10.26], [-9.56, 3.43, 10.26], [-7.51, 3.43, 11.45], [-0.02, 0.0, 11.45], [-9.04, 6.86, 11.46], [-10.53, 3.43, 11.46], [-8.09, 5.66, 11.46], [-11.49, 4.64, 11.46], [-8.09, 1.21, 11.46], [-11.48, 2.23, 11.46], [-9.58, 3.43, 12.67], [-9.99, 0.0, 12.67], [-6.98, 3.43, 13.69], [-6.57, 0.0, 13.69], [-10.54, 6.86, 14.89], [-9.03, 3.43, 14.89], [-12.04, 3.43, 14.89], [-7.53, 0.0, 14.89], [-11.09, 2.23, 14.89], [-8.48, 1.2, 14.89], [-11.09, 4.63, 14.89], [-8.48, 5.66, 14.89], [-6.57, 0.0, 16.1], [-6.98, 3.43, 16.1], [-9.99, 0.0, 17.12], [-9.58, 3.43, 17.12], [-7.53, 3.43, 18.32], [-12.04, 0.0, 18.32], [-9.03, 0.0, 18.32], [-10.54, 3.43, 18.32], [-8.08, 5.66, 18.32], [-11.49, 4.63, 18.32], [-8.08, 1.2, 18.32], [-11.49, 2.23, 18.32], [-9.58, 3.43, 19.53], [-9.99, 0.0, 19.53], [-6.98, 3.43, 20.55], [-6.57, 0.0, 20.55], [-10.54, 0.01, 21.75], [-9.03, 3.44, 21.75], [-0.01, 3.44, 21.76], [-7.52, 0.01, 21.76], [-11.09, 2.23, 21.77], [-8.48, 1.21, 21.76], [-11.09, 4.64, 21.76], [-8.48, 5.66, 21.77], [-6.54, 0.02, 22.96], [-6.99, 3.42, 22.97], [-9.98, 0.06, 23.97], [-9.59, 3.49, 23.97], [-7.58, 3.47, 25.22], [-11.99, 0.04, 25.22], [-8.99, 0.02, 25.15], [-10.58, 3.45, 25.15], [-8.03, 5.68, 25.08], [-11.57, 4.64, 25.19], [-8.01, 1.21, 25.19], [-11.54, 2.25, 25.08], [-9.67, 3.42, 26.37], [-9.9, 6.85, 26.37], [-6.77, 5.36, 54.65], [-4.77, 6.5, 54.21], [-4.77, 4.21, 52.23], [-6.77, 5.35, 50.4], [-4.76, 6.48, 49.58], [-6.77, 5.35, 47.8], [-4.76, 6.49, 46.98], [-4.76, 4.2, 45.13], [-6.77, 5.34, 43.29], [-4.76, 6.48, 42.46], [-6.77, 5.35, 40.68], [-4.76, 6.49, 39.86], [-4.76, 4.2, 38.02], [-6.77, 5.34, 36.17], [-4.76, 6.48, 35.35], [-6.77, 5.35, 33.57], [-4.76, 6.48, 32.75], [-4.75, 4.2, 30.93], [-6.8, 5.39, 28.32], [-4.62, 6.49, 28.33], [-10.79, 5.36, 54.65], [-8.78, 6.5, 54.21], [-8.78, 4.21, 52.23], [-10.79, 5.35, 50.4], [-8.78, 6.48, 49.58], [-10.79, 5.35, 47.8], [-8.78, 6.49, 46.98], [-8.78, 4.2, 45.13], [-10.79, 5.34, 43.29], [-8.78, 6.48, 42.46], [-10.79, 5.35, 40.68], [-8.78, 6.49, 39.86], [-8.78, 4.2, 38.02], [-10.79, 5.34, 36.17], [-8.78, 6.48, 35.35], [-10.79, 5.35, 33.57], [-8.78, 6.48, 32.75], [-8.8, 4.21, 30.9], [-10.83, 5.32, 29.15], [-8.96, 6.52, 28.26], [-8.78, 1.93, 54.65], [-6.77, 3.07, 54.21], [-6.77, 0.78, 52.23], [-8.78, 1.92, 50.4], [-6.77, 3.05, 49.58], [-8.78, 1.92, 47.8], [-6.77, 3.06, 46.98], [-6.77, 0.77, 45.13], [-8.78, 1.91, 43.29], [-6.77, 3.05, 42.46], [-8.78, 1.92, 40.68], [-6.77, 3.06, 39.86], [-6.77, 0.77, 38.02], [-8.78, 1.91, 36.17], [-6.77, 3.05, 35.35], [-8.78, 1.92, 33.57], [-6.77, 3.06, 32.74], [-6.77, 0.72, 30.92], [-8.73, 1.89, 29.15], [-6.74, 3.03, 28.56], [-2.76, 5.36, 54.65], [-0.75, 6.5, 54.21], [-0.75, 4.21, 52.23], [-2.76, 5.35, 50.4], [-0.75, 6.48, 49.58], [-2.76, 5.35, 47.8], [-0.75, 6.49, 46.98], [-0.75, 4.2, 45.13], [-2.76, 5.34, 43.29], [-0.75, 6.48, 42.46], [-2.76, 5.35, 40.68], [-0.75, 6.49, 39.86], [-0.75, 4.2, 38.02], [-2.76, 5.34, 36.17], [-0.75, 6.48, 35.35], [-2.76, 5.35, 33.57], [-0.75, 6.49, 32.74], [-0.75, 4.15, 30.92], [-2.74, 5.31, 29.19], [-0.78, 6.46, 28.56], [-0.75, 1.93, 54.65], [-10.79, 3.07, 54.21], [-10.79, 0.78, 52.23], [-0.75, 1.92, 50.4], [-10.79, 3.05, 49.58], [-0.75, 1.92, 47.8], [-10.79, 3.06, 46.98], [-10.79, 0.77, 45.13], [-0.75, 1.91, 43.29], [-10.79, 3.05, 42.46], [-0.75, 1.92, 40.68], [-10.79, 3.06, 39.86], [-10.79, 0.77, 38.02], [-0.75, 1.91, 36.17], [-10.79, 3.05, 35.35], [-0.75, 1.92, 33.57], [-10.78, 3.05, 32.75], [-10.77, 0.78, 30.9], [-0.73, 1.96, 28.32], [-10.61, 3.08, 28.26], [-4.76, 1.93, 54.65], [-2.76, 3.07, 54.21], [-2.76, 0.78, 52.23], [-4.76, 1.92, 50.4], [-2.76, 3.05, 49.58], [-4.76, 1.92, 47.8], [-2.76, 3.06, 46.98], [-2.76, 0.77, 45.13], [-4.76, 1.91, 43.29], [-2.76, 3.05, 42.46], [-4.76, 1.92, 40.68], [-2.76, 3.06, 39.86], [-2.76, 0.77, 38.02], [-4.76, 1.91, 36.17], [-2.76, 3.05, 35.35], [-4.76, 1.92, 33.57], [-2.76, 3.05, 32.75], [-2.77, 0.77, 30.93], [-4.78, 1.88, 29.19], [-2.9, 3.06, 28.33]], "largest_force_eV_per_A": 0.028}, "run_times": ["structure search with the learned potential PET-MAD and D3 (264 atoms): 1,169 s on 16 vCPUs (AMD EPYC).", "r²SCAN+rVV10 potentials and edges of a bulk crystal in our DFT code, 2 runs (5 to 12 atoms): 8 to 15 s each on 16 vCPUs (Intel Xeon).", "HSE06 band edges of a bulk crystal in our DFT code, 2 runs (5 to 12 atoms): 9 to 12 s each on 16 vCPUs (AMD EPYC, Intel Xeon).", "r²SCAN+rVV10 relaxation of a slab in our DFT code, 3 runs (120 to 264 atoms): 108 to 1,212 s each on 16 vCPUs (AMD EPYC, Intel Xeon).", "r²SCAN+rVV10 single point of a slab in our DFT code, 3 runs (120 to 264 atoms): 93 to 624 s each on 16 vCPUs (AMD EPYC, Intel Xeon)."]}